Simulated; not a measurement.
{"formula": "Ba3Cr2H12", "space_group": "P-3m1", "property": "magnetic ground state among collinear orders", "method": {"name": "r²SCAN", "program": "dft", "known_error": "On insulators without a U in our tests, it told rightly whether a magnet has a net moment or is an antiferromagnet in 124 of 135, missed measured ordered moments by 0.4 μB on average, and gave an order to 9 of 22 that really have none. Its competing phases and elements may have used any of our builds. Put on one zero, their energies agreed within 0.13 meV per atom in nine of ten, but about one magnetic run in fifty ended in another state."}, "notes": ["The moments are spins alone, and a site's is that within a sphere whose radius is about 0.4 of its atom's shortest bond."], "caution": "Some of these results are doubtful; see the notes after them.", "structure": {"cell": {"a": 5.447, "c": 9.171}, "sites": [["Ba", "1a", 0, 0, 0], ["Ba", "2d", "1/3", "2/3", 0.3636], ["Cr", "2d", "1/3", "2/3", 0.7588], ["H", "6i", 0.1877, 0.8123, 0.6435], ["H", "6i", 0.4859, 0.5141, 0.8611]], "relaxed_in": "r²SCAN", "starting_structure": "a guess, made by putting other elements into another crystal's structure, and relaxing or resizing it with learned potentials"}, "values": {"magnetic_order": "antiferromagnetic", "kind_of_order_is_decided_in_this_method": true, "net_moment_μB_per_formula_unit": 0.0, "site_moments_μB": {"Cr": [2.08, -2.08]}, "list_of_orders": [{"order": "the ground state's order (spins opposed in none of the Cr–Cr pairs at 5.43 Å and all at 5.69 Å)", "energy_meV_per_magnetic_atom": -0.8}, {"order": "spins opposed in 1/3 of the Cr–Cr pairs at 5.43 Å and 2/3 at 5.69 Å", "energy_meV_per_magnetic_atom": -0.7}, {"order": "spins opposed in 1/3 of the Cr–Cr pairs at 5.43 Å and 1/3 at 5.69 Å", "energy_meV_per_magnetic_atom": -0.5}, {"order": "parallel spins", "energy_meV_per_magnetic_atom": 0}, {"order": "spins opposed in all of the Cr–Cr pairs at 5.43 Å and all at 5.69 Å", "energy_meV_per_magnetic_atom": 1.3}]}, "ground_state": {"method": "r²SCAN", "program": "dft", "energy_above_hull_meV_per_atom": 11}, "notes_on_the_results": {"notes": ["By their coarse meshes of k-points, the list's energies can be several meV off.", "Spins are parallel out to 5.45 Å, and opposed in all of the Cr–Cr pairs at 5.69 Å and in none at 7.69 Å. The spins form (001) layers 4.4 to 4.7 Å apart, two up and two down.", "This is the lowest state found from nine collinear starts. The list's distances and energies, per Cr, are from rougher runs with fewer k-points, on the structure relaxed from parallel spins. With the full k-points, and relaxed only where that promised a gain, this state lies 0.8 meV per Cr below parallel spins. Relaxing this order promised next to no gain, so its structure is the one to which the parallel start relaxed. The list leaves out further states, from +0.9 up.", "Without a U, the gap in r²SCAN of a compound with moments on an open d shell can be several times too narrow."]}}